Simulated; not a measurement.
{"series": "Adsorption of RuCp2 on H-ended (100) faces", "what_changes": "the semiconductor", "about": "These values are gathered from the members' own records, and the series may have further members that aren't given here. A pair of members is compared in the methods that have both. The methods disagree on it if two put it in opposite orders, each by more than any stated margin, and it's otherwise too close to tell if one is within that margin. Signs are counted likewise. A percentage is null where the mean size is within the margin. Agreement between methods doesn't show that they're right.", "quantities": [{"quantity": "adsorption energy, in eV", "methods_and_checks": ["Plane-wave PAW DFT, with one adsorbate in a periodic slab's cell. A learned potential proposed the poses, r²SCAN+rVV10 relaxed the best, and the other functionals took its lowest structure, which they relaxed again on metals and left as it was elsewhere, so another form may be lower in them. Each value is for the lowest structure found in which the adsorbate stays whole, counted from the clean slab and the free adsorbate, and is negative for binding. A member that reacted in every start, or in effect in its lowest structure, is missing. Reactions weren't searched for and no barrier was calculated, so a member with no remark on a lower product may be only metastable too. Members can also differ in their cell, as each one's coverage shows, and unlike surfaces in their slab's thickness and in how fully they're ended."], "members": [{"member": "diamond(100)-(2×1), with one H on each dimer atom", "note": "1.0 per nm²; no bond to the surface; its class is unchecked against measurements", "r²SCAN+rVV10": -0.48, "rev-vdW-DF2": -0.39, "RPBE-D3": -0.46, "HSE06-D3": -0.5, "ωB97M-V": -0.58}, {"member": "Si(100)-(2×1), with one H on each dimer atom", "note": "0.8 per nm²; no bond to the surface; its class is unchecked against measurements", "r²SCAN+rVV10": -0.53, "rev-vdW-DF2": -0.51, "RPBE-D3": -0.5, "HSE06-D3": -0.65, "ωB97M-V": -0.64}, {"member": "Si₀.₅Ge₀.₅(100)-(2×1), with one H on each dimer atom", "note": "0.8 per nm²; no bond to the surface; its class is unchecked against measurements", "r²SCAN+rVV10": -0.55, "rev-vdW-DF2": -0.5, "RPBE-D3": -0.52, "HSE06-D3": -0.68, "ωB97M-V": -0.66}, {"member": "Ge(100)-(2×1), with one H on each dimer atom", "note": "0.8 per nm²; no bond to the surface; its class is unchecked against measurements", "r²SCAN+rVV10": -0.56, "rev-vdW-DF2": -0.5, "RPBE-D3": -0.53, "HSE06-D3": -0.69, "ωB97M-V": -0.66}, {"member": "GaAs(100)-(2×2), ending in As dimers with one H each", "note": "0.8 per nm²; no bond to the surface; its class is unchecked against measurements", "r²SCAN+rVV10": -0.65, "rev-vdW-DF2": -0.57, "RPBE-D3": -0.65, "HSE06-D3": -0.84, "ωB97M-V": -0.76}, {"member": "InP(100)-(2×2), ending in P dimers with one H each", "note": "0.7 per nm²; no bond to the surface; its class is unchecked against measurements", "r²SCAN+rVV10": -0.66, "rev-vdW-DF2": -0.59, "RPBE-D3": -0.64, "HSE06-D3": -0.84, "ωB97M-V": -0.77}], "agreement": {"margin": 0.05, "all methods": {"on_each_member's_sign": {"agree": 6, "disagree": 0}, "on_each_pair's_order": {"agree": 10, "disagree": 0, "too_close_to_tell": 5}}, "rev-vdW-DF2 against r²SCAN+rVV10": {"on_each_member's_sign": {"agree": 6, "disagree": 0}, "on_each_pair's_order": {"agree": 10, "disagree": 0, "too_close_to_tell": 5}, "mean_difference": 0.0617, "mean_absolute_difference_as_percent_of_the_mean_size": 10.8, "mean_absolute_difference_in_changes_between_members_as_percent_of_their_mean_size": 35.4}, "RPBE-D3 against r²SCAN+rVV10": {"on_each_member's_sign": {"agree": 6, "disagree": 0}, "on_each_pair's_order": {"agree": 10, "disagree": 0, "too_close_to_tell": 5}, "mean_difference": 0.0217, "mean_absolute_difference_as_percent_of_the_mean_size": 3.8, "mean_absolute_difference_in_changes_between_members_as_percent_of_their_mean_size": 15.0}, "HSE06-D3 against r²SCAN+rVV10": {"on_each_member's_sign": {"agree": 6, "disagree": 0}, "on_each_pair's_order": {"agree": 10, "disagree": 0, "too_close_to_tell": 5}, "mean_difference": -0.128, "mean_absolute_difference_as_percent_of_the_mean_size": 22.4, "mean_absolute_difference_in_changes_between_members_as_percent_of_their_mean_size": 81.1}, "ωB97M-V against r²SCAN+rVV10": {"on_each_member's_sign": {"agree": 6, "disagree": 0}, "on_each_pair's_order": {"agree": 10, "disagree": 0, "too_close_to_tell": 5}, "mean_difference": -0.107, "mean_absolute_difference_as_percent_of_the_mean_size": 18.7, "mean_absolute_difference_in_changes_between_members_as_percent_of_their_mean_size": 6.3}}}]}